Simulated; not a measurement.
{"formula": "RbY(NH2)4", "space_group": "C2/c", "property": "orbital make-up of the electronic states", "method": {"name": "r²SCAN, with Löwdin's projections of the states", "program": "our DFT code", "known_error": "In our tests on 61 crystals, our DFT code and VASP agreed within 0.05 eV on a centre and 1 point on a share nine times in ten, but another choice of orbitals often changes a share by 10 to 60% of itself, and typically moves a centre by 0.1 eV, or by 0.3 for an early metal's d and 0.7 for a metal's p."}, "notes": ["Our DFT code projects the states on free atoms' orbitals, made orthogonal by Löwdin's method, and our own script averages over energy, so counts and shares are approximate.", "A shell's centre is the mean energy of the middle 80% of its filled states, over all its element's atoms, and its marks are the means around their 10% and 90% points. Its count includes its share of the bonds, so a formally empty shell has one too.", "What a shell has below the lowest energy that is counted, as in the 2s bands of N, O and F, is left out, so its count can be short.", "Energies are from the valence-band top, and states are counted down to −12 eV, or −17 for Rb 4p. A shell may have gaps between its marks, so its centre is a mean and needn't be a level. Weight in a distant band can pull a mark far out, and the centre too.", "The shares of the highest filled and the lowest empty state are means over any states that are degenerate with them. Those within 0.3 eV can differ, since a flatter band nearby can outweigh that state.", "The d shell of Y is wide enough to take in part of the neighbours' states, so its weight in the filled states can be too high.", "These states are calculated without spin–orbit coupling, which would split Rb 4p.", "The remaining notes are on the crystal's structure and ground state.", "The gap in r²SCAN is typically 20 to 30% too narrow, by our tests."], "caution": "Some of these results are doubtful; see the notes after them.", "structure": {"cell": {"a": 7.267, "b": 17.174, "c": 5.855, "beta": 116.71}, "sites": [["Rb", "4e", 0, 0.1928, 0.25], ["Y", "4e", 0, 0.4345, 0.25], ["N", "8f", 0.207, 0.3395, 0.1873], ["N", "8f", 0.2044, 0.4569, 0.697], ["H", "8f", 0.1507, 0.0206, 0.2328], ["H", "8f", 0.15, 0.1438, 0.7852], ["H", "8f", 0.1511, 0.3104, 0.0175], ["H", "8f", 0.2068, 0.4209, 0.8372]], "relaxed_in": "r²SCAN", "starting_structure": "a guess, made by putting other elements into another crystal's structure, and relaxing or resizing it with learned potentials"}, "values": {"filled_shells": {"Rb 4p": {"electrons_per_atom": 6.0, "centre_eV": -10.0, "lower_mark_eV": -10.1, "upper_mark_eV": -9.8}, "Y 4d": {"electrons_per_atom": 1.2, "centre_eV": -2.16, "lower_mark_eV": -4.6, "upper_mark_eV": -0.3}, "N 2p": {"electrons_per_atom": 4.4, "centre_eV": -2.62, "lower_mark_eV": -6.0, "upper_mark_eV": -0.2}, "H 1s": {"electrons_per_atom": 0.4, "centre_eV": -5.53, "lower_mark_eV": -6.3, "upper_mark_eV": -2.9}}, "shares_within_0.3_eV_of_the_valence_band_top_percent": {"N 2p": 91, "Y 4d": 4, "the rest": 4}, "shares_within_0.3_eV_of_the_conduction_band_bottom_percent": {"H 1s": 17, "N 2p": 7, "the rest": 75}, "shares_of_the_highest_filled_state_percent": {"N 2p": 91, "Y 4d": 6, "the rest": 3}, "shares_of_the_lowest_empty_state_percent": {"H 1s": 16, "N 2p": 5, "the rest": 79}}, "ground_state": {"method": "r²SCAN", "program": "our DFT code", "energy_above_hull_meV_per_atom": 0, "magnetic_order": "none"}, "notes_on_the_results": {"notes": ["The highest energy at which Rb 4p holds most of the states is −9.79 eV, and the next band begins 3.30 eV above that.", "The rest of the states lies in shells that aren't named, such as most elements' outer s, or in no orbital, as between the atoms. At the conduction-band bottom it is so large that the named shells are a poor description. Most metals' empty p shells aren't projected on, so their neighbours' counts and shares take in part of that weight."]}, "run_times": {"this_property": ["Our DFT code, r²SCAN single point with density of states (28 atoms, 5×5×5 k-mesh, 11×11×11 k-mesh for the density of states): 70 s on 16 vCPUs (Intel Xeon)."]}}